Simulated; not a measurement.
{"material": "amorphous Si₅₁Sr₂₃Sc₂₀Ti₆ oxynitride with 14% N", "family": "silicate, aluminate and oxynitride glasses", "design": {"Al": 0, "Mg": 0, "Sr": 23, "La": 0, "Y": 0, "Sc": 20, "Ta": 0, "Ti": 6, "nitrogen": 14}, "nominal_atomic_percent": {"Si": 19.92, "Sr": 8.98, "Sc": 7.81, "Ti": 2.34, "O": 52.42, "N": 8.53}, "method": "One small cell of this glass, which a learned potential quenched from the melt. r²SCAN in the DFT code relaxed the atoms without spin, in a cell whose volume the potential had set, and HSE06 was run on the result. A gap lies between a cell's highest filled and lowest empty levels at Γ, so tail and defect states count. The formation energy is from the elements' crystals and O₂ and N₂ molecules, with no correction. The quench is many orders of magnitude faster than any real melt's, and the glass has no hydrogen or pores, so a deposited film may be denser or lighter. This composition may crystallise, unmix or lose nitrogen when it is really melted.", "check_against_measurements": "None of these values has been checked against measurements.", "atoms_in_the_cell": {"N": 7, "O": 43, "Sc": 7, "Si": 16, "Sr": 7, "Ti": 2}, "shows_crystalline_order": false, "formation_energy_ev_per_atom": -2.939, "r2scan_gap_ev": 3.147, "hse06_gap_ev": 4.374, "relaxation": {"converged": true, "steps": 7, "energy_change_ev": -0.156, "largest_force_left_ev_per_angstrom": 0.033}, "structure_from_the_learned_potential": {"cubic_cell_side_angstrom": 10.433, "positions_angstrom": {"N": [[2.108, 8.834, 7.476], [4.816, 9.587, 7.199], [6.425, 3.475, 5.713], [0.73, 2.822, 8.253], [0.358, 5.599, 1.127], [5.695, 2.745, 3.244], [9.0, 3.961, 6.679]], "O": [[6.317, 5.245, 3.437], [4.317, 5.786, 0.017], [9.438, 4.426, 9.347], [8.43, 2.104, 8.514], [3.413, 4.484, 2.126], [0.705, 4.218, 3.549], [9.241, 1.321, 3.198], [3.993, 6.746, 7.234], [1.938, 6.789, 5.597], [3.117, 1.755, 3.069], [2.158, 2.888, 5.915], [9.09, 7.109, 8.222], [5.727, 8.124, 4.998], [6.218, 7.146, 9.185], [9.917, 0.356, 0.64], [4.607, 1.365, 5.271], [9.968, 9.637, 8.175], [3.107, 9.073, 4.559], [5.177, 10.413, 3.292], [7.214, 6.046, 6.302], [6.782, 0.831, 6.469], [1.923, 7.513, 2.508], [10.312, 8.244, 1.038], [8.021, 9.379, 2.024], [5.508, 7.649, 1.455], [2.761, 3.769, 10.007], [6.816, 4.445, 8.303], [8.806, 3.921, 2.247], [6.35, 0.447, 9.144], [7.475, 2.104, 0.815], [10.386, 8.733, 5.745], [0.386, 2.91, 1.178], [4.128, 4.539, 4.797], [10.046, 7.103, 3.43], [7.417, 9.004, 7.522], [5.108, 2.391, 7.775], [1.617, 6.024, 8.083], [0.656, 0.693, 6.39], [6.981, 5.659, 0.661], [3.557, 9.936, 9.719], [5.261, 3.39, 0.367], [2.672, 0.988, 7.849], [8.292, 8.92, 9.995]], "Sc": [[5.859, 7.425, 7.039], [6.614, 2.461, 9.339], [0.992, 4.78, 9.662], [2.536, 3.522, 3.881], [6.803, 3.835, 1.808], [1.315, 8.223, 4.319], [7.976, 5.808, 9.299]], "Si": [[6.311, 10.234, 7.699], [5.696, 6.634, 0.223], [5.681, 2.07, 6.325], [5.618, 4.067, 4.301], [0.448, 7.04, 1.987], [0.615, 9.559, 6.959], [7.388, 4.479, 6.737], [10.412, 4.256, 2.087], [3.911, 4.287, 0.606], [9.156, 9.363, 0.907], [8.734, 8.645, 8.479], [2.414, 7.132, 7.146], [1.554, 1.934, 7.065], [9.51, 3.244, 8.159], [3.356, 9.908, 8.138], [4.636, 1.502, 3.546]], "Sr": [[1.828, 1.326, 10.363], [4.045, 6.684, 3.296], [3.607, 4.304, 7.459], [7.523, 7.405, 3.299], [10.039, 6.056, 5.937], [8.937, 1.699, 5.418], [5.829, 9.964, 0.889]], "Ti": [[9.174, 1.864, 1.577], [4.691, 9.61, 5.059]]}}, "structure_relaxed_by_dft": {"cubic_cell_side_angstrom": 10.433, "positions_angstrom": {"N": [[2.083, 8.859, 7.475], [4.804, 9.6, 7.192], [6.374, 3.499, 5.742], [0.733, 2.815, 8.234], [0.392, 5.589, 1.148], [5.726, 2.733, 3.251], [8.981, 3.96, 6.664]], "O": [[6.299, 5.251, 3.423], [4.324, 5.798, 0.094], [9.465, 4.448, 9.315], [8.436, 2.122, 8.519], [3.378, 4.427, 2.118], [0.705, 4.205, 3.564], [9.28, 1.299, 3.157], [3.976, 6.774, 7.222], [1.867, 6.781, 5.654], [3.147, 1.732, 3.089], [2.171, 2.869, 5.902], [9.078, 7.124, 8.21], [5.727, 8.12, 5.002], [6.204, 7.123, 9.174], [9.931, 0.356, 0.612], [4.606, 1.372, 5.286], [9.943, 9.669, 8.146], [3.13, 9.038, 4.605], [5.19, 10.402, 3.324], [7.179, 6.048, 6.318], [6.791, 0.845, 6.478], [1.909, 7.526, 2.536], [10.314, 8.234, 1.031], [8.052, 9.386, 2.016], [5.573, 7.666, 1.446], [2.77, 3.783, 9.98], [6.848, 4.423, 8.332], [8.826, 3.899, 2.255], [6.367, 0.435, 9.151], [7.48, 2.104, 0.828], [10.355, 8.743, 5.724], [0.413, 2.907, 1.187], [4.1, 4.544, 4.763], [10.04, 7.108, 3.434], [7.398, 9.006, 7.514], [5.111, 2.375, 7.798], [1.65, 6.049, 8.157], [0.652, 0.7, 6.361], [6.992, 5.635, 0.64], [3.564, 9.94, 9.726], [5.254, 3.377, 0.378], [2.679, 1.003, 7.85], [8.292, 8.925, 9.991]], "Sc": [[5.827, 7.433, 7.061], [6.644, 2.447, 9.349], [1.009, 4.8, 9.687], [2.525, 3.482, 3.873], [6.815, 3.801, 1.803], [1.311, 8.199, 4.343], [7.999, 5.812, 9.317]], "Si": [[6.307, 10.246, 7.701], [5.715, 6.631, 0.225], [5.666, 2.07, 6.344], [5.599, 4.071, 4.289], [0.447, 7.042, 1.991], [0.586, 9.572, 6.933], [7.371, 4.481, 6.754], [10.43, 4.239, 2.099], [3.907, 4.277, 0.605], [9.171, 9.371, 0.888], [8.725, 8.662, 8.467], [2.386, 7.152, 7.18], [1.558, 1.925, 7.052], [9.521, 3.253, 8.142], [3.348, 9.921, 8.146], [4.665, 1.496, 3.564]], "Sr": [[1.822, 1.311, 10.344], [4.04, 6.644, 3.191], [3.607, 4.304, 7.471], [7.512, 7.432, 3.256], [9.959, 6.073, 5.902], [8.9, 1.746, 5.362], [5.849, 9.994, 0.898]], "Ti": [[9.21, 1.863, 1.561], [4.702, 9.592, 5.055]]}}, "run_times": ["a learned potential's quench at 7 K/ps in LAMMPS, 4 melts to a run, 4 runs (400 to 402 atoms): 3,044 to 3,076 s each on 4 vCPUs (AMD EPYC).", "a learned potential's quench of 6 small cells in LAMMPS (82 atoms): 365 s on 4 vCPUs (AMD EPYC).", "r²SCAN relaxation, 6 runs (77 to 82 atoms): 50 to 161 s each on 16 vCPUs (Intel Xeon).", "r²SCAN single point, 6 runs (77 to 82 atoms): 8 to 12 s each on 16 vCPUs (Intel Xeon).", "HSE06 single point, 6 runs (77 to 82 atoms): 19 to 36 s each on 16 vCPUs (AMD EPYC, Intel Xeon)."]}